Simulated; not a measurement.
{"film": "amorphous In–Zn oxide (In:Zn = 1:3)", "defect": "one added O", "series": "Added O atoms in amorphous In–Zn oxide (In:Zn = 1:3), from site to site", "method": "Plane-wave PAW DFT in our DFT code, at the one k-point (¼, ¼, ¼) and at the film's own fixed lattice. r²SCAN found the structures, with the middle of a smooth cutoff at 330 eV in the searches and then at 540 eV. HSE06, DD-PBE0 and HISS are single points at those structures, at 510 eV. DD-PBE0 has 1/ε∞ = 0.252 of exact exchange, by the film's calculated ε∞, and HISS is a double range-separated hybrid. An even number of electrons was relaxed without spin, and then tested for a lower magnetic state in r²SCAN, but in the hybrids only at a peroxide's saddles with a narrow gap. \"HSE06, relaxed\" is no single point, but has each structure converged again in HSE06. At each charge DFT relaxed starting structures about the site. Where a first round of those gave a form of the wanted sort, with an even number of electrons, a learned potential proposed more. The lowest form of that sort was taken, which needn't be the lowest in the cell. Where hops were searched, it then settled, step by step, into any lower minimum that it reaches with its charge kept, either over less than 0.2 eV or, if that minimum is no hop away, by a way no higher than its lowest hop. The film wasn't annealed about it. At −2 the added O is an oxide ion like the rest, and is taken to be the one that is left over when all O are matched to the perfect film's sites by the least movement. At 0 two O are bonded, as a peroxide. The first starts lay within about 3.5 Å of the chosen O, and were followed wherever they relaxed to. The charge −1, which has one hole within 4.2 Å of the added O, was searched from their forms. A single hole counts as trapped if two atoms have at least 0.45 of its spin in r²SCAN, by Hirshfeld's moments. r²SCAN tends to spread a hole, and to distort the film too little about it. It may find none where a hybrid would, and the hybrids' single points may bind one too weakly. That, or a missed form, would make the correlation energy U too low. So a hole was also relaxed in HSE06 directly, with the metals pushed back from one O near the defect, and the spin set there. It began from r²SCAN's lowest minimum, or from the form with no hole, and r²SCAN's starts may include its result. In \"HSE06, relaxed\", levels and comparisons between sites take the lower of the two forms, unless that hole went over 4.2 Å away. Where it's over 0.1 eV the lower, those comparisons leave out the other methods' values that involve this charge, as a film's means always do. They leave out those values in every method where HSE06's hole didn't stay at the defect, and r²SCAN's lies over 0.2 eV above one that spread or went elsewhere. A hop moves the defect by over 1.5 Å, or changes which anions are bonded to each other. It keeps its charge all the way, and in r²SCAN has a barrier back of at least 0.15 eV. Ways on which the charge leaves for a band weren't aimed at, and don't count. An oxide ion often moves by pushing on the next, so any O within 3 Å of it may make that move. But where the spare's own place moves no more than 1.5 Å, it's called a rearrangement, and isn't ranked among the ion's hops. A peroxide's paths were searched without spin, so a lower one on which its two holes part would be missed. A hop's barrier is r²SCAN's highest saddle over the start, with no zero-point energy or correction for images. Where it has several, those within 0.1 eV of that one were tested too, and some lower ones, as where its prefactor is large. So was every saddle at which a peroxide's bond is over 1.6 Å long, or shared with a third O, as the hybrids raise those. Its rate adds the waiting time over any of them that lengthens the wait by a quarter or more in some method. An untested one may still be the slowest. A rate is along that one way, and counts no time in any minimum but the start. A hop's end may fall further. A single hop may be undone, so these aren't the activation energies of diffusion. Climbing-image nudged elastic bands (NEBs) ran towards the likeliest neighbouring minima. A saddle was sought at each hump, and any that converged was relaxed down both sides, until saddles, or NEBs with no hump, joined the two ends, or a few rounds had run. The lowest hops found are given, with each sort of end in turn. Rates are from harmonic transition-state theory with quantum modes and no thermal expansion, times Skodje and Truhlar's tunnelling factor for a parabolic barrier. A prefactor is one saddle's rate divided by exp(−barrier/kT), so it includes the zero-point energy, which the barrier leaves out. Every method's rate has r²SCAN's prefactor, in which any other mode within 15 cm⁻¹ of zero counts as 15. The modes are the whole cell's, at the lower cutoff. Structures and charges are r²SCAN's. A way that was still unjoined after a few rounds of NEBs was dropped, unless those put it under every joined hop, in which case more were run. In, Ga and Zn count as bonded to O, F or N within 2.65, 2.35 and 2.5 Å, and to Cl within 0.35 more. Two anions are bonded within 2.1 Å, or 2.3 with Cl. A metal's count of O leaves out an added O₂. Its bond to O is broken or made if it passes that length by 0.15 Å on both sides.", "film's_making": "The film is modelled by 7 cubic, periodic and stoichiometric cells of 153 atoms, with no surface and no hydrogen of their own. A learned potential cooled each from a melt, at 30 K/ps from 1,900 to 700 K, at no pressure. Most compositions were cooled more slowly, but those like this one then tend to crystallise. 3 more of this film's cells were dropped for beginning to crystallise. r²SCAN relaxed the cells to zero pressure, though a cube keeps a shear stress of about 1 GPa, and aged them: it put a vacancy (neutral, and +2) or a proton at each O, or a hydride beside each metal atom, relaxed, undid that and relaxed again, and kept any form that was over 0.04 eV lower with no O–O or metal–metal bond. A wider search can still find lower ones. A sputtered or ALD film isn't made so, and its structure may differ.", "known_errors": "At 14 sites of seven such defects in two compositions, r²SCAN's search was repeated with about twice the starts and paths. Two, of F and Cl in an O's place, found lower starts and hadn't ended. Of the others' 14 lowest barriers, eight stayed within 0.05 eV, and six fell, by 3 to 23%, so a lower hop is often missed. Converged again in cells four times as large, in r²SCAN at the lower cutoff, 13 barriers moved by 0.06 eV (root mean square; 4% of their mean), and one of them by about 20%. Another, which moves 26 atoms, didn't converge there. At the same structures, 94 r²SCAN barriers, none of them O₂'s, differed in VASP by 0.05 eV (root mean square; 4% of their mean), and the oxide ion's by 9%. Against the RPA at the same structures, 131 barriers of F, Cl, N₂ and the oxide ion differed by 8% in r²SCAN, 4% in HSE06, 5% in DD-PBE0 and 14% in HISS (root mean squares, over their mean of 1.3 eV). But 31 of a peroxide were on average 5% under the RPA's in r²SCAN, and 28% over it in HSE06, 33% in DD-PBE0 and 55% in HISS. These defects' prefactors weren't tested, and nor was the harmonic approximation.", "lab_check": "We know of no measured barrier or rate that is surely this defect's, so these values are unchecked.", "cell": {"atoms": "In18 Zn54 O81", "side_Å": 12.27, "film's_density_g/cm³": 6.03}, "site": "cell 2, site 130, an O that was chosen at random, apart from its cell's others", "charges": [{"charge": "−2", "start": {"it_is": "an oxide ion", "its_anions": [{"atom": "O", "its_metals_(and_how_many_O_each_has)": "Zn at 1.95 Å (4 O), Zn at 1.99 Å (5 O), Zn at 2.01 Å (5 O), In at 2.20 Å (6 O)", "Bader_charge_e": -1.28}]}, "other_charges'_lowest_forms,_with_electrons_at_the_conduction_edge": {"0": {"away_Å": 2.1, "over_this_start,_with_that_move_but_no_barrier_eV": {"r²SCAN": 1.05, "HSE06": 1.51, "DD-PBE0": 2.14, "HISS": 2.65, "HSE06, relaxed": 1.53}}, "−1": {"away_Å": 0.0, "over_this_start,_with_that_move_but_no_barrier_eV": {"r²SCAN": 0.54, "HSE06": 0.92, "DD-PBE0": 1.23, "HISS": 1.43, "HSE06, relaxed": 0.94}}}, "search": "43 relaxations at neighbouring places, 29 NEBs and 28 saddles, some of which may be the same", "hops": [{"hop": "the spare oxide ion moves on", "the_spare's_place_moves,_whichever_O_takes_it,_by_Å": 3.44, "saddles_on_the_way": 2, "film's_change": {"furthest_move": "O by 1.81 Å", "move_over_0.5_Å": "5 O, 2 Zn and 1 In", "bonds_broken": "2 In–O and 2 Zn–O", "bonds_made": "2 In–O and 3 Zn–O"}, "saddle": {"its_unstable_mode_moves_most": "O", "moving_O's_metals": "Zn at 1.92 Å (5 O), Zn at 2.00 Å (5 O), In at 2.23 Å (6 O), Zn at 2.27 Å (4 O)", "atoms_within_3.5_Å_of_the_moving_O_xyz": "O 0.00 0.00 0.00; Zn -1.64 0.89 0.47; Zn 1.47 -1.36 -0.01; In 0.20 0.44 -2.18; Zn 1.55 1.64 0.26; O -1.60 1.37 -1.60; O 2.72 0.15 0.33; O 1.72 -0.99 -1.97; Zn -1.70 -1.95 -1.13; O -2.19 -1.97 0.75; O 1.55 2.19 -1.66; O -1.23 1.34 2.67; O 1.24 -2.84 1.27", "imaginary_wavenumber_cm⁻¹": 91}, "end": {"it_is": "an oxide ion", "its_anions": [{"atom": "O", "its_metals_(and_how_many_O_each_has)": "Zn at 1.90 Å (4 O), Zn at 1.96 Å (4 O), Zn at 2.00 Å (5 O), Zn at 2.01 Å (4 O)", "Bader_charge_e": -1.29}]}, "end_over_the_start_eV": {"r²SCAN": 0.32, "HSE06": 0.31, "DD-PBE0": 0.32, "HISS": 0.35, "HSE06, relaxed": 0.31}, "barrier_eV": {"r²SCAN": 0.63, "HSE06": 0.63, "DD-PBE0": 0.64, "HISS": 0.67, "HSE06, relaxed": 0.63}, "barrier's_range_across_methods": {"eV": 0.05, "percent_of_their_mean": 7}, "zero-point_change_eV": -0.02, "other_saddles_that_slow_it": [{"over_r²SCAN's_highest_eV": {"r²SCAN": -0.13, "HSE06": -0.15, "DD-PBE0": -0.15, "HISS": -0.2}, "imaginary_wavenumber_cm⁻¹": 109, "zero-point_change_eV": 0.0, "prefactor_THz": {"100 °C": 2.0, "250 °C": 2.1, "400 °C": 2.1}}], "rates": {"100 °C": {"prefactor_THz": 23.0, "log10_of_the_rate_per_second": {"r²SCAN": 4.8, "HSE06": 4.8, "DD-PBE0": 4.7, "HISS": 4.3, "HSE06, relaxed": 4.8}, "range_in_decades": 0.6}, "250 °C": {"prefactor_THz": 22.0, "log10_of_the_rate_per_second": {"r²SCAN": 7.1, "HSE06": 7.1, "DD-PBE0": 7.1, "HISS": 6.8, "HSE06, relaxed": 7.1}, "range_in_decades": 0.3}, "400 °C": {"prefactor_THz": 22.0, "log10_of_the_rate_per_second": {"r²SCAN": 8.3, "HSE06": 8.4, "DD-PBE0": 8.3, "HISS": 8.2, "HSE06, relaxed": 8.4}, "range_in_decades": 0.2}}, "notes": ["Its rates count the other saddle given too, while the barrier and the prefactor beside them are those of r²SCAN's highest alone. A height over it is from single points at both saddles, as the search left them, with spin tested only at a narrow gap. Relaxed HSE06 takes HSE06's."]}, {"hop": "the spare oxide ion moves on", "the_spare's_place_moves,_whichever_O_takes_it,_by_Å": 4.76, "saddles_on_the_way": 3, "film's_change": {"furthest_move": "O by 2.40 Å", "move_over_0.5_Å": "8 O, 2 Zn and 1 In", "bonds_broken": "3 In–O and 6 Zn–O", "bonds_made": "5 In–O and 6 Zn–O"}, "saddle": {"its_unstable_mode_moves_most": "O", "moving_O's_metals": "Zn at 1.82 Å (4 O), Zn at 1.88 Å (5 O), In at 2.07 Å (6 O)", "atoms_within_3.5_Å_of_the_moving_O_xyz": "O 0.00 0.00 0.00; Zn -1.52 0.10 -0.99; Zn 1.73 0.67 0.32; In -0.61 -0.91 1.76; O -2.34 0.33 0.99; O 1.70 -0.85 1.80; O -0.64 -1.77 -1.82; O 0.98 2.41 1.27; O 2.15 1.31 -1.56; Zn -1.00 2.97 0.82; In 0.62 2.56 -2.09; O -0.51 -3.17 1.10; O -0.17 0.74 -3.35; O -1.12 3.09 -1.15", "imaginary_wavenumber_cm⁻¹": 47}, "end": {"it_is": "an oxide ion", "its_anions": [{"atom": "O", "its_metals_(and_how_many_O_each_has)": "Zn at 1.91 Å (5 O), Zn at 2.00 Å (4 O), In at 2.02 Å (5 O), Zn at 2.02 Å (4 O)", "Bader_charge_e": -1.27}]}, "end_over_the_start_eV": {"r²SCAN": 0.12, "HSE06": 0.17, "DD-PBE0": 0.17, "HISS": 0.23, "HSE06, relaxed": 0.17}, "barrier_eV": {"r²SCAN": 1.14, "HSE06": 1.26, "DD-PBE0": 1.26, "HISS": 1.46}, "barrier's_range_across_methods": {"eV": 0.33, "percent_of_their_mean": 25}, "zero-point_change_eV": -0.09, "rates": {"100 °C": {"prefactor_THz": 6900.0, "log10_of_the_rate_per_second": {"HSE06": -1.1, "DD-PBE0": -1.2, "HISS": -3.9}, "range_in_decades": 2.8}, "250 °C": {"prefactor_THz": 5500.0, "log10_of_the_rate_per_second": {"HSE06": 3.6, "DD-PBE0": 3.6, "HISS": 1.6}, "range_in_decades": 2.0}, "400 °C": {"prefactor_THz": 5000.0, "log10_of_the_rate_per_second": {"HSE06": 6.3, "DD-PBE0": 6.3, "HISS": 4.7}, "range_in_decades": 1.6}}, "notes": ["At the saddle, in r²SCAN, the highest filled level lies over the conduction edge or within 0.3 eV of it, so in a larger cell the band may take its electrons.", "At the saddle, a run in relaxed HSE06 failed.", "Its prefactor is unusually large, as the modes are much softer at the saddle. The harmonic rate may be too high, or another of its saddles may limit it."]}], "barriers_of_the_other_hops_that_were_found,_in_r²SCAN_at_the_lower_cutoff_eV": [1.29], "notes": ["In r²SCAN, another charge's lowest form lies under the top of every hop that was found, so it may sooner change its charge. Doing so in place may take more."]}, {"charge": "0", "start": {"it_is": "a peroxide ion", "bonds": ["O–O at 1.510 Å"], "its_anions": [{"atom": "O", "its_metals_(and_how_many_O_each_has)": "Zn at 2.07 Å (5 O), In at 2.28 Å (5 O), In at 2.41 Å (7 O)", "Bader_charge_e": -0.71}, {"atom": "O", "its_metals_(and_how_many_O_each_has)": "Zn at 2.05 Å (4 O), Zn at 2.10 Å (5 O), In at 2.22 Å (7 O)", "Bader_charge_e": -0.72}]}, "other_charges'_lowest_forms,_with_electrons_at_the_conduction_edge": {"−1": {"away_Å": 2.1, "over_this_start,_with_that_move_but_no_barrier_eV": {"r²SCAN": -0.52, "HSE06": -0.59, "DD-PBE0": -0.91, "HISS": -1.22, "HSE06, relaxed": -0.6}}, "−2": {"away_Å": 2.1, "over_this_start,_with_that_move_but_no_barrier_eV": {"r²SCAN": -1.05, "HSE06": -1.51, "DD-PBE0": -2.14, "HISS": -2.65, "HSE06, relaxed": -1.53}}}, "search": "36 relaxations at neighbouring places, 20 NEBs and 22 saddles, some of which may be the same", "hops": [{"hop": "the O–O bond passes to another pair of O", "saddles_on_the_way": 3, "film's_change": {"furthest_move": "O by 2.69 Å", "move_over_0.5_Å": "4 O and 2 Zn", "bonds_broken": "2 In–O and 9 Zn–O", "bonds_made": "3 In–O and 7 Zn–O"}, "saddle": {"its_unstable_mode_moves_most": "O", "bonds": ["O–O at 1.924 Å"], "its_anions": [{"atom": "O", "its_metals_(and_how_many_O_each_has)": "Zn at 2.01 Å (4 O), Zn at 2.06 Å (4 O), In at 2.21 Å (6 O), In at 2.49 Å (5 O)", "Bader_charge_e": -1.01}, {"atom": "O", "its_metals_(and_how_many_O_each_has)": "Zn at 2.03 Å (5 O), Zn at 2.10 Å (4 O), Zn at 2.34 Å (5 O)", "Bader_charge_e": -0.74}], "moving_O's_metals": "Zn at 2.03 Å (5 O), Zn at 2.10 Å (4 O), Zn at 2.34 Å (5 O)", "atoms_within_3.5_Å_of_the_moving_O_xyz": "O 0.00 0.00 0.00; O -1.54 -1.10 0.34; Zn -0.87 1.82 0.15; Zn -0.89 -1.00 -1.61; O 1.74 1.10 0.60; Zn 2.24 -0.57 -0.37; In -0.09 -2.34 1.45; O -0.70 2.13 -1.87; O 2.01 -2.03 0.91; O 0.27 -0.87 2.97; O -0.55 2.26 2.17; In 1.07 1.45 -2.69; In 1.07 1.16 2.87; O 2.52 0.06 -2.18; O -2.94 1.64 0.06; O -0.08 -2.70 -2.11", "imaginary_wavenumber_cm⁻¹": 244}, "end": {"it_is": "a peroxide ion", "bonds": ["O–O at 1.508 Å"], "its_anions": [{"atom": "O", "its_metals_(and_how_many_O_each_has)": "Zn at 2.04 Å (4 O), Zn at 2.13 Å (5 O)", "Bader_charge_e": -0.71}, {"atom": "O", "its_metals_(and_how_many_O_each_has)": "Zn at 2.00 Å (5 O), Zn at 2.31 Å (5 O), In at 2.36 Å (6 O)", "Bader_charge_e": -0.74}]}, "end_over_the_start_eV": {"r²SCAN": -0.01, "HSE06": -0.08, "DD-PBE0": -0.08, "HISS": -0.19, "HSE06, relaxed": -0.06}, "barrier_eV": {"r²SCAN": 1.1, "HSE06": 1.55, "DD-PBE0": 1.57, "HISS": 1.8}, "barrier's_range_across_methods": {"eV": 0.7, "percent_of_their_mean": 46}, "zero-point_change_eV": -0.03, "rates": {"100 °C": {"prefactor_THz": 10.0, "log10_of_the_rate_per_second": {"r²SCAN": -1.9, "HSE06": -8.0, "DD-PBE0": -8.2, "HISS": -11.3}, "range_in_decades": 9.4}, "250 °C": {"prefactor_THz": 9.1, "log10_of_the_rate_per_second": {"r²SCAN": 2.3, "HSE06": -2.0, "DD-PBE0": -2.2, "HISS": -4.4}, "range_in_decades": 6.7}, "400 °C": {"prefactor_THz": 8.6, "log10_of_the_rate_per_second": {"r²SCAN": 4.7, "HSE06": 1.3, "DD-PBE0": 1.2, "HISS": -0.5}, "range_in_decades": 5.2}}, "notes": ["At the saddle, in HSE06, DD-PBE0 and HISS, it's at least partly spin-polarised, though the structure was found without spin.", "At the saddle, relaxing in HSE06 led to another structure, with a move of 0.6 Å, so that has no value."]}], "barriers_of_the_other_hops_that_were_found,_in_r²SCAN_at_the_lower_cutoff_eV": [1.13, 1.19, 1.26, 1.44, 1.62], "notes": ["In r²SCAN, HSE06, DD-PBE0, HISS and relaxed HSE06, another charge's lowest form lies under the top of every hop that was found, so it may sooner change its charge in a film that has free electrons. Doing so in place may take more."]}], "note_on_the_runs": "A run of rough relaxations has up to four, with the time of all and the steps of the longest.", "run_times": ["rough r²SCAN relaxations of a search, in our DFT code, 21 runs (154 atoms): 136 to 2,097 s each on 4 vCPUs (AMD EPYC, Intel Xeon).", "rough r²SCAN bands, with their saddles and descents, in our DFT code, 49 runs (154 atoms): 202 to 4,561 s each on 4 vCPUs (AMD EPYC, Intel Xeon).", "r²SCAN saddle search and single point, in our DFT code, 3 runs (154 atoms): 150 to 252 s each on 8 vCPUs (AMD EPYC, Intel Xeon).", "single points in HSE06, DD-PBE0, HISS, with the search for lower states, in our DFT code, 6 runs (154 atoms): 35 to 151 s each on one H100.", "HSE06 saddle search and single point, in our DFT code, 2 runs (154 atoms): 22 to 59 s each on one H100.", "r²SCAN relaxation and single point, in our DFT code, 3 runs (154 atoms): 216 to 296 s each on 8 vCPUs (Intel Xeon).", "HSE06 relaxation and single point, in our DFT code, 3 runs (154 atoms): 19 to 33 s each on one H100.", "the whole cell's rough r²SCAN force constants, by finite differences, in our DFT code, 6 runs (154 atoms): 137 to 189 s each on one H100.", "single points in r²SCAN, HSE06, DD-PBE0, HISS, with the search for lower states, in our DFT code, 2 runs (154 atoms): 54 to 56 s each on one H100."]}